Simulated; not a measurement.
{"series": "Thermal ALD on hexagonal MoSi₂(10-11) with SiH4 and then H2", "what_changes": "the metal's precursor", "about": "These values are gathered from the members' own records, and the series may have further members that aren't given here. A pair of members is compared in the methods that have both. The methods disagree on it if two put it in opposite orders, each by more than any stated margin, and it's otherwise too close to tell if one is within that margin. Signs are counted likewise. A percentage is null where the mean size is within the margin. Agreement between methods doesn't show that they're right.", "quantities": [{"quantity": "the lowest temperature at which the film grows, limited or not, in K", "methods_and_checks": ["Our own mean-field simulations of thermal ALD on one face of the film, every 25 °C from 50 to 650 °C, with rate constants from plane-wave DFT: rev-vdW-DF2's structures and vibrations, and each functional's single points. Doses are 10 Pa of the precursor for 2 s and 100 Pa of each co-reactant for 10 s. optB88-vdW is close kin to rev-vdW-DF2, and RPBE has no dispersion, which can give a molecule a false barrier to landing. The model has only the film's own surface and buries free carbon only where a quantity says so, so it can miss the decomposition that ends a real window. It assumes that by-products never return, so that an uphill cycle can run, that a dose of Si or B limits itself, and that just one layer of a compound film can react in a cycle, and mixes freely. It also assumes that H and a co-reactant's own species don't crowd the precursor's, though in DFT's layers they do. Many windows rest on that, so a note gives rev-vdW-DF2's value with shared crowding where it differs. Each cycle has its own list of steps, whose choice can change a carbon-bearing precursor's growth hundreds of times, and decide whether there is any. A full layer can jam, since a step's products need their whole size in it, which can give a false lack of growth. Growth can be very sensitive to those sizes: making one residue 7% smaller cut one cycle's a hundredfold, and giving fragments that differ only in H their own sizes, in place of one, moved some onsets by over 200 K, in several functionals alike. Growth counts as the film's where it's near its composition, the precursor doesn't go on depositing with its residues, and no one foreign solid stays favoured, with over one atom a nm² of its foreign elements on the face, through all the doses (in unlimited growth, the precursor's) of the last cycle, or of most of the last ones where they swing. One usually is after some dose, so a real film may be impure. Growth doesn't count as self-limited where a longer dose of the precursor, or of a co-reactant with Al or Zn, was found to raise the deposit steeply, to several layers. All four functionals put every checked deposition from a halide, a carbonyl or RuO4 too far uphill, by about half of its enthalpy's mean size, so a lack of growth, or etching, may be false even where they agree. This model missed our pass mark against published processes (70% of each outcome right, and temperatures within 50 K, better than guessing their median and 75% in order). So did an earlier version, whose cases guided its changes. It ran at its own doses, on flat faces, and is fitted to no case, but wasn't built blind to any. Growth counted, self-limited or not, at any temperature that the paper tried, unless one foreign solid stayed favoured. The figures are rev-vdW-DF2's. Its new cases are too few for a pass. Of 6 processes that grew the metal, it grew it in 3, but all of those are just old cases with one more dose. In 6 that grew an oxide or a nitride, it grew no metal, but nothing else either. For 7 precursors, its temperatures of decomposition were a mean 219 K from the published ones (42% of the absolute temperature; +162 K with its sign), or 120 K (23%; +40 K) if their carbon can become graphite, against 85 K for guessing their median. Many of the published ones are only upper bounds, and one is disputed. On the old cases, which are no test of the changes, it grew the metal in 19 of the 24 that did (RPBE in 4, and rev-vdW-DF2 in 2 if every adsorbate crowds every other), and wrongly in 3 of the 11 that didn't. It was off by 78 K (16%; +58 K) in 18 lowest reported temperatures of growth, against 47 K for guessing, and by 267 K (50%; +255 K) in 8 of decomposition, or 126 K (24%; +37 K) with graphite, against 86 K. Temperatures outside 50 to 650 °C count as those ends, and without graphite 9 of the 15 precursors didn't decompose below 650 °C. Most of the processes that grew the metal burn the ligands of Ru, Rh or Ir, and none confirms the model's growth from a chloride, or of a silicide or an aluminide. The model also missed our pass mark on published processes for Co, Cu, Ni, Pt, W and four nitrides, with no silicide or aluminide among them. They were listed beforehand, but the model was then changed after runs on closely related cycles, and a few weren't calculated. In rev-vdW-DF2 it grew the metal in 13 of 15 that did (7 if every adsorbate crowds every other, and 4 in RPBE), though two of those were only a Cu precursor's own decomposition. The count stayed at 13 until more of nitrogen's steps were added, which made it 14, but that came after these results had been seen, so the gain is no test. It grew the metal in just 2 of 12 more that had been set aside as poorer tests. It grew a conducting nitride in 2 of 10 that did, and only from 450 °C. Of 28 that gave an oxide, another nitride or nothing, it wrongly grew the conductor in 11 (4 with that crowding), and nothing in 14. With O₂ or O₃ as the only co-reactant, all 12 processes of Co, Cu, Ni and W really gave oxides, but it gave the metal in 7. It was off by a mean 122 K (23% of the absolute temperature; +89 K with its sign) in 11 lowest reported temperatures of growth, most of all on the nitrides, against 79 K for guessing their median. In 11 temperatures of decomposition, many only bounds and none on Cu or Ni, it was off by 264 K (51%; +264 K), or 135 K (26%; +84 K) with graphite, against 66 K. Those figures count as 650 °C the 2 that didn't grow below that, and the 7 that didn't decompose (1 with graphite)."], "members": [{"member": "Mo((CH3)3CN)2(N(CH3)2)2", "note": "None up to 923 K in rev-vdW-DF2, r²SCAN+rVV10, optB88-vdW and RPBE. How much of it would form wasn't calculated. Any metal from the precursor by itself grows at this compound face's rates, though it would soon cover the face, so such growth may be false. The precursor's carbon has no sink in the model's main runs, so any that stays shuts the face, and limits the growth by assumption. A lack of deposition by the precursor alone, or a window's upper end, is therefore no sign that it's stable. In the other limit, if its carbon can also become graphite with no barrier, which may be too easy, the precursor alone first goes on depositing at 550 °C in rev-vdW-DF2. Only bare C atoms and chains become graphite, so any other fragments can jam the face, and delay that by over 100 K. Near or below the simulated amounts of N*, DFT's layers rebuild the face or react, so their saturation is unsure, and a real face may go on reacting."}, {"member": "Mo(C6H6)2", "note": "None up to 923 K in RPBE. With shared crowding, none. How much of it would form wasn't calculated. The precursor's carbon has no sink in the model's main runs, so any that stays shuts the face, and limits the growth by assumption. A lack of deposition by the precursor alone, or a window's upper end, is therefore no sign that it's stable. In the other limit, if its carbon can also become graphite with no barrier, which may be too easy, the precursor alone first goes on depositing at 525 °C in rev-vdW-DF2. Only bare C atoms and chains become graphite, so any other fragments can jam the face, and delay that by over 100 K. ", "rev-vdW-DF2": 873.0, "r²SCAN+rVV10": 898.0, "optB88-vdW": 898.0}, {"member": "Mo(CO)6", "note": "None up to 923 K in rev-vdW-DF2, r²SCAN+rVV10, optB88-vdW and RPBE. The precursor's carbon has no sink in the model's main runs, so any that stays shuts the face, and limits the growth by assumption. A lack of deposition by the precursor alone, or a window's upper end, is therefore no sign that it's stable. In the other limit, if its carbon can also become graphite with no barrier, which may be too easy, the precursor alone still stops up to 650 °C in rev-vdW-DF2. Other residues, or fragments that don't reach bare C, can still shut the face, so that is no sign of stability either."}, {"member": "Mo(N(CH3)2)4", "note": "None up to 923 K in rev-vdW-DF2, r²SCAN+rVV10, optB88-vdW and RPBE. Any metal from the precursor by itself grows at this compound face's rates, though it would soon cover the face, so such growth may be false. The precursor's carbon has no sink in the model's main runs, so any that stays shuts the face, and limits the growth by assumption. A lack of deposition by the precursor alone, or a window's upper end, is therefore no sign that it's stable. In the other limit, if its carbon can also become graphite with no barrier, which may be too easy, the precursor alone first goes on depositing at 50 °C in rev-vdW-DF2. Only bare C atoms and chains become graphite, so any other fragments can jam the face, and delay that by over 100 K. In rev-vdW-DF2 at 50 °C a dose converts or removes nearly all of the main solid in the one layer within reach, so with a deeper reach it might go on. Near or below the simulated amounts of N*, DFT's layers rebuild the face or react, so their saturation is unsure, and a real face may go on reacting."}, {"member": "Mo(PF3)6", "note": "None up to 923 K in rev-vdW-DF2, r²SCAN+rVV10, optB88-vdW and RPBE."}, {"member": "MoBr4", "note": "At 300 °C rev-vdW-DF2 favours solid MoBr2 after MoBr4, by 0.12 eV an atom. The model keeps such atoms on top, for another dose to remove, so a real film may be less pure, or that solid. Any metal from the precursor by itself grows at this compound face's rates, though it would soon cover the face, so such growth may be false. MoBr3 leaves as fast as its vapour pressure in the model allows at 400 °C in r²SCAN+rVV10. That rate is an upper bound, and the pressure can be several powers of ten off, so any etching, onset or end of growth there is unsure. At 75 °C in optB88-vdW, where no growth is given, Mo starts to deposit within 200 more cycles, though perhaps not as the pure film. A functional was run so long at one temperature at most, so growth may start late at others too. Such swings need the model's uniform layer, and may not be real. In rev-vdW-DF2 at 100 to 400 °C a dose converts or removes nearly all of the main solid in the one layer within reach, so with a deeper reach it might go on. Near or below the simulated amounts of Br*, DFT's layers rebuild the face or react, so their saturation is unsure, and a real face may go on reacting.", "optB88-vdW": 498.0, "RPBE": 648.0}, {"member": "MoCl4", "note": "At 300 °C rev-vdW-DF2 favours solid MoCl2 after MoCl4, by 0.08 eV an atom. The model keeps such atoms on top, for another dose to remove, so a real film may be less pure, or that solid. Near or below the simulated amounts of Cl*, DFT's layers rebuild the face or react, so their saturation is unsure, and a real face may go on reacting.", "RPBE": 648.0}, {"member": "MoCl5", "note": "None up to 923 K in rev-vdW-DF2, r²SCAN+rVV10, optB88-vdW and RPBE. MoCl4 leaves as fast as its vapour pressure in the model allows at 50 °C in optB88-vdW. That rate is an upper bound, and the pressure can be several powers of ten off, so any etching, onset or end of growth there is unsure. In rev-vdW-DF2 at 100 to 400 °C a dose converts or removes nearly all of the main solid in the one layer within reach, so with a deeper reach it might go on. Near or below the simulated amounts of Cl*, DFT's layers rebuild the face or react, so their saturation is unsure, and a real face may go on reacting."}, {"member": "MoF5", "note": "That rate is an upper bound, and the pressure can be several powers of ten off, so any etching, onset or end of growth there is unsure. In rev-vdW-DF2 at 100 to 400 °C a dose converts or removes nearly all of the main solid in the one layer within reach, so with a deeper reach it might go on. Near or below the simulated amounts of F*, DFT's layers rebuild the face or react, so their saturation is unsure, and a real face may go on reacting.", "RPBE": 673.0}, {"member": "MoF6", "note": "That rate is an upper bound, and the pressure can be several powers of ten off, so any etching, onset or end of growth there is unsure. In rev-vdW-DF2 at 100 to 400 °C a dose converts or removes nearly all of the main solid in the one layer within reach, so with a deeper reach it might go on. Near or below the simulated amounts of F*, DFT's layers rebuild the face or react, so their saturation is unsure, and a real face may go on reacting.", "RPBE": 648.0}, {"member": "MoH2Cp2", "note": "None up to 923 K in RPBE. With shared crowding, none. How much of it would form wasn't calculated. Any metal from the precursor by itself grows at this compound face's rates, though it would soon cover the face, so such growth may be false. The precursor's carbon has no sink in the model's main runs, so any that stays shuts the face, and limits the growth by assumption. A lack of deposition by the precursor alone, or a window's upper end, is therefore no sign that it's stable. In the other limit, if its carbon can also become graphite with no barrier, which may be too easy, the precursor alone first goes on depositing at 450 °C in rev-vdW-DF2. Only bare C atoms and chains become graphite, so any other fragments can jam the face, and delay that by over 100 K.", "rev-vdW-DF2": 748.0, "optB88-vdW": 698.0}, {"member": "MoI4", "note": "None up to 923 K in RPBE. With shared crowding, none. At 175 °C rev-vdW-DF2 favours solid MoI2 after MoI4, by 0.13 eV an atom. The model keeps such atoms on top, for another dose to remove, so a real film may be less pure, or that solid. Any metal from the precursor by itself grows at this compound face's rates, though it would soon cover the face, so such growth may be false. MoI3 leaves as fast as its vapour pressure in the model allows at 425 °C in r²SCAN+rVV10. That rate is an upper bound, and the pressure can be several powers of ten off, so any etching, onset or end of growth there is unsure. In rev-vdW-DF2 MoI4's dose is over 10,000 times its vapour pressure at 50 to 75 °C, so it would probably just condense there. The model doesn't let it, so any growth there may be false. Whether the film grows up to 400 °C in rev-vdW-DF2 is reversed if a metal atom can join or leave the film with one halogen, as at a kink. Near or below the simulated amounts of I*, DFT's layers rebuild the face or react, so their saturation is unsure, and a real face may go on reacting.", "r²SCAN+rVV10": 498.0}, {"member": "MoO2Br2", "note": "None up to 923 K in rev-vdW-DF2, r²SCAN+rVV10 and optB88-vdW. How much of it would form wasn't calculated. MoOBr3 or SiO leaves as fast as its vapour pressure in the model allows at 550 to 650 °C in rev-vdW-DF2; 75 and 550 to 650 °C in optB88-vdW; 425 to 525 °C in RPBE. That rate is an upper bound, and the pressure can be several powers of ten off, so any etching, onset or end of growth there is unsure. Near or below the simulated amounts of O*, DFT's layers rebuild the face or react, so their saturation is unsure, and a real face may go on reacting.", "RPBE": 773.0}, {"member": "MoO2Cl2", "note": "None up to 923 K in rev-vdW-DF2, r²SCAN+rVV10 and optB88-vdW. How much of it would form wasn't calculated. SiO leaves as fast as its vapour pressure in the model allows at 550 to 650 °C in rev-vdW-DF2; 550 to 650 °C in optB88-vdW; 425 to 525 °C in RPBE. That rate is an upper bound, and the pressure can be several powers of ten off, so any etching, onset or end of growth there is unsure. Near or below the simulated amounts of O*, DFT's layers rebuild the face or react, so their saturation is unsure, and a real face may go on reacting.", "RPBE": 773.0}, {"member": "MoOCl4", "note": "None up to 923 K in RPBE. With shared crowding, none. At 400 °C rev-vdW-DF2 favours solid SiO2 after SiH4, by 0.78 eV an atom; and SiO2 after H2, by 0.78 eV an atom. The model keeps such atoms on top, for another dose to remove, so a real film may be less pure, or that solid. SiO leaves as fast as its vapour pressure in the model allows at 550 to 650 °C in rev-vdW-DF2; 550 to 650 °C in optB88-vdW; 425 to 450 °C in RPBE. That rate is an upper bound, and the pressure can be several powers of ten off, so any etching, onset or end of growth there is unsure. Whether the film grows up to 400 °C in rev-vdW-DF2 is reversed if a metal atom can join or leave the film with one halogen, as at a kink. In rev-vdW-DF2 at 100 to 400 °C a dose converts or removes nearly all of the main solid in the one layer within reach, so with a deeper reach it might go on. Near or below the simulated amounts of Cl* and O*, DFT's layers rebuild the face or react, so their saturation is unsure, and a real face may go on reacting.", "rev-vdW-DF2": 673.0, "optB88-vdW": 648.0}]}, {"quantity": "the lowest temperature at which the precursor by itself goes on depositing its metal, or a carbide, nitride, oxide or phosphide of it, in K", "methods_and_checks": ["Our own mean-field simulations of thermal ALD on one face of the film, every 25 °C from 50 to 650 °C, with rate constants from plane-wave DFT: rev-vdW-DF2's structures and vibrations, and each functional's single points. Doses are 10 Pa of the precursor for 2 s and 100 Pa of each co-reactant for 10 s. optB88-vdW is close kin to rev-vdW-DF2, and RPBE has no dispersion, which can give a molecule a false barrier to landing. The model has only the film's own surface and buries free carbon only where a quantity says so, so it can miss the decomposition that ends a real window. It assumes that by-products never return, so that an uphill cycle can run, that a dose of Si or B limits itself, and that just one layer of a compound film can react in a cycle, and mixes freely. It also assumes that H and a co-reactant's own species don't crowd the precursor's, though in DFT's layers they do. Many windows rest on that, so a note gives rev-vdW-DF2's value with shared crowding where it differs. Each cycle has its own list of steps, whose choice can change a carbon-bearing precursor's growth hundreds of times, and decide whether there is any. A full layer can jam, since a step's products need their whole size in it, which can give a false lack of growth. Growth can be very sensitive to those sizes: making one residue 7% smaller cut one cycle's a hundredfold, and giving fragments that differ only in H their own sizes, in place of one, moved some onsets by over 200 K, in several functionals alike. Growth counts as the film's where it's near its composition, the precursor doesn't go on depositing with its residues, and no one foreign solid stays favoured, with over one atom a nm² of its foreign elements on the face, through all the doses (in unlimited growth, the precursor's) of the last cycle, or of most of the last ones where they swing. One usually is after some dose, so a real film may be impure. Growth doesn't count as self-limited where a longer dose of the precursor, or of a co-reactant with Al or Zn, was found to raise the deposit steeply, to several layers. All four functionals put every checked deposition from a halide, a carbonyl or RuO4 too far uphill, by about half of its enthalpy's mean size, so a lack of growth, or etching, may be false even where they agree. This model missed our pass mark against published processes (70% of each outcome right, and temperatures within 50 K, better than guessing their median and 75% in order). So did an earlier version, whose cases guided its changes. It ran at its own doses, on flat faces, and is fitted to no case, but wasn't built blind to any. Growth counted, self-limited or not, at any temperature that the paper tried, unless one foreign solid stayed favoured. The figures are rev-vdW-DF2's. Its new cases are too few for a pass. Of 6 processes that grew the metal, it grew it in 3, but all of those are just old cases with one more dose. In 6 that grew an oxide or a nitride, it grew no metal, but nothing else either. For 7 precursors, its temperatures of decomposition were a mean 219 K from the published ones (42% of the absolute temperature; +162 K with its sign), or 120 K (23%; +40 K) if their carbon can become graphite, against 85 K for guessing their median. Many of the published ones are only upper bounds, and one is disputed. On the old cases, which are no test of the changes, it grew the metal in 19 of the 24 that did (RPBE in 4, and rev-vdW-DF2 in 2 if every adsorbate crowds every other), and wrongly in 3 of the 11 that didn't. It was off by 78 K (16%; +58 K) in 18 lowest reported temperatures of growth, against 47 K for guessing, and by 267 K (50%; +255 K) in 8 of decomposition, or 126 K (24%; +37 K) with graphite, against 86 K. Temperatures outside 50 to 650 °C count as those ends, and without graphite 9 of the 15 precursors didn't decompose below 650 °C. Most of the processes that grew the metal burn the ligands of Ru, Rh or Ir, and none confirms the model's growth from a chloride, or of a silicide or an aluminide. The model also missed our pass mark on published processes for Co, Cu, Ni, Pt, W and four nitrides, with no silicide or aluminide among them. They were listed beforehand, but the model was then changed after runs on closely related cycles, and a few weren't calculated. In rev-vdW-DF2 it grew the metal in 13 of 15 that did (7 if every adsorbate crowds every other, and 4 in RPBE), though two of those were only a Cu precursor's own decomposition. The count stayed at 13 until more of nitrogen's steps were added, which made it 14, but that came after these results had been seen, so the gain is no test. It grew the metal in just 2 of 12 more that had been set aside as poorer tests. It grew a conducting nitride in 2 of 10 that did, and only from 450 °C. Of 28 that gave an oxide, another nitride or nothing, it wrongly grew the conductor in 11 (4 with that crowding), and nothing in 14. With O₂ or O₃ as the only co-reactant, all 12 processes of Co, Cu, Ni and W really gave oxides, but it gave the metal in 7. It was off by a mean 122 K (23% of the absolute temperature; +89 K with its sign) in 11 lowest reported temperatures of growth, most of all on the nitrides, against 79 K for guessing their median. In 11 temperatures of decomposition, many only bounds and none on Cu or Ni, it was off by 264 K (51%; +264 K), or 135 K (26%; +84 K) with graphite, against 66 K. Those figures count as 650 °C the 2 that didn't grow below that, and the 7 that didn't decompose (1 with graphite)."], "members": [{"member": "Mo((CH3)3CN)2(N(CH3)2)2", "note": "No temperature can be given in RPBE. Any metal from the precursor by itself grows at this compound face's rates, though it would soon cover the face, so such growth may be false. The precursor's carbon has no sink in the model's main runs, so any that stays shuts the face, and limits the growth by assumption. A lack of deposition by the precursor alone, or a window's upper end, is therefore no sign that it's stable. In the other limit, if its carbon can also become graphite with no barrier, which may be too easy, the precursor alone first goes on depositing at 550 °C in rev-vdW-DF2. Only bare C atoms and chains become graphite, so any other fragments can jam the face, and delay that by over 100 K. Near or below the simulated amounts of N*, DFT's layers rebuild the face or react, so their saturation is unsure, and a real face may go on reacting.", "r²SCAN+rVV10": 923.0}, {"member": "Mo(C6H6)2", "note": "No temperature can be given in rev-vdW-DF2, r²SCAN+rVV10, optB88-vdW and RPBE. The precursor's carbon has no sink in the model's main runs, so any that stays shuts the face, and limits the growth by assumption. A lack of deposition by the precursor alone, or a window's upper end, is therefore no sign that it's stable. In the other limit, if its carbon can also become graphite with no barrier, which may be too easy, the precursor alone first goes on depositing at 525 °C in rev-vdW-DF2. Only bare C atoms and chains become graphite, so any other fragments can jam the face, and delay that by over 100 K."}, {"member": "Mo(CO)6", "note": "No temperature can be given in rev-vdW-DF2, r²SCAN+rVV10, optB88-vdW and RPBE. The precursor's carbon has no sink in the model's main runs, so any that stays shuts the face, and limits the growth by assumption. A lack of deposition by the precursor alone, or a window's upper end, is therefore no sign that it's stable. In the other limit, if its carbon can also become graphite with no barrier, which may be too easy, the precursor alone still stops up to 650 °C in rev-vdW-DF2. Other residues, or fragments that don't reach bare C, can still shut the face, so that is no sign of stability either."}, {"member": "Mo(N(CH3)2)4", "note": "No temperature can be given in RPBE. Perhaps lower in rev-vdW-DF2 and optB88-vdW. Any metal from the precursor by itself grows at this compound face's rates, though it would soon cover the face, so such growth may be false. The precursor's carbon has no sink in the model's main runs, so any that stays shuts the face, and limits the growth by assumption. A lack of deposition by the precursor alone, or a window's upper end, is therefore no sign that it's stable. In the other limit, if its carbon can also become graphite with no barrier, which may be too easy, the precursor alone first goes on depositing at 50 °C in rev-vdW-DF2. Only bare C atoms and chains become graphite, so any other fragments can jam the face, and delay that by over 100 K. Near or below the simulated amounts of N*, DFT's layers rebuild the face or react, so their saturation is unsure, and a real face may go on reacting.", "rev-vdW-DF2": 323.0, "r²SCAN+rVV10": 348.0, "optB88-vdW": 323.0}, {"member": "Mo(PF3)6", "note": "None up to 923 K in rev-vdW-DF2, r²SCAN+rVV10, optB88-vdW and RPBE."}, {"member": "MoBr4", "note": "None up to 923 K in r²SCAN+rVV10 and RPBE. Any metal from the precursor by itself grows at this compound face's rates, though it would soon cover the face, so such growth may be false. MoBr3 leaves as fast as its vapour pressure in the model allows at 400 °C in r²SCAN+rVV10. That rate is an upper bound, and the pressure can be several powers of ten off, so any etching, onset or end of growth there is unsure. Near or below the simulated amounts of Br*, DFT's layers rebuild the face or react, so their saturation is unsure, and a real face may go on reacting.", "rev-vdW-DF2": 648.0, "optB88-vdW": 698.0}, {"member": "MoCl4", "note": "None up to 923 K in rev-vdW-DF2, r²SCAN+rVV10, optB88-vdW and RPBE. Near or below the simulated amounts of Cl*, DFT's layers rebuild the face or react, so their saturation is unsure, and a real face may go on reacting."}, {"member": "MoCl5", "note": "None up to 923 K in rev-vdW-DF2, r²SCAN+rVV10, optB88-vdW and RPBE. Near or below the simulated amounts of Cl*, DFT's layers rebuild the face or react, so their saturation is unsure, and a real face may go on reacting."}, {"member": "MoF5", "note": "None up to 923 K in rev-vdW-DF2, r²SCAN+rVV10, optB88-vdW and RPBE. That rate is an upper bound, and the pressure can be several powers of ten off, so any etching, onset or end of growth there is unsure. Near or below the simulated amounts of F*, DFT's layers rebuild the face or react, so their saturation is unsure, and a real face may go on reacting."}, {"member": "MoF6", "note": "None up to 923 K in rev-vdW-DF2, r²SCAN+rVV10, optB88-vdW and RPBE. Near or below the simulated amounts of F*, DFT's layers rebuild the face or react, so their saturation is unsure, and a real face may go on reacting."}, {"member": "MoH2Cp2", "note": "No temperature can be given in r²SCAN+rVV10 and RPBE. With shared crowding, 748 K. Any metal from the precursor by itself grows at this compound face's rates, though it would soon cover the face, so such growth may be false. The precursor's carbon has no sink in the model's main runs, so any that stays shuts the face, and limits the growth by assumption. A lack of deposition by the precursor alone, or a window's upper end, is therefore no sign that it's stable. In the other limit, if its carbon can also become graphite with no barrier, which may be too easy, the precursor alone first goes on depositing at 450 °C in rev-vdW-DF2. Only bare C atoms and chains become graphite, so any other fragments can jam the face, and delay that by over 100 K."}, {"member": "MoI4", "note": "Any metal from the precursor by itself grows at this compound face's rates, though it would soon cover the face, so such growth may be false. MoI3 leaves as fast as its vapour pressure in the model allows at 425 °C in r²SCAN+rVV10. That rate is an upper bound, and the pressure can be several powers of ten off, so any etching, onset or end of growth there is unsure. In rev-vdW-DF2 MoI4's dose is over 10,000 times its vapour pressure at 50 to 75 °C, so it would probably just condense there. The model doesn't let it, so any growth there may be false. Near or below the simulated amounts of I*, DFT's layers rebuild the face or react, so their saturation is unsure, and a real face may go on reacting.", "r²SCAN+rVV10": 498.0}, {"member": "MoO2Br2", "note": "None up to 923 K in rev-vdW-DF2, r²SCAN+rVV10, optB88-vdW and RPBE. MoOBr3 or SiO leaves as fast as its vapour pressure in the model allows at 575 °C in rev-vdW-DF2; 75 °C in optB88-vdW. That rate is an upper bound, and the pressure can be several powers of ten off, so any etching, onset or end of growth there is unsure. Near or below the simulated amounts of O*, DFT's layers rebuild the face or react, so their saturation is unsure, and a real face may go on reacting."}, {"member": "MoO2Cl2", "note": "None up to 923 K in rev-vdW-DF2, r²SCAN+rVV10, optB88-vdW and RPBE. Near or below the simulated amounts of O*, DFT's layers rebuild the face or react, so their saturation is unsure, and a real face may go on reacting."}, {"member": "MoOCl4", "note": "None up to 923 K in rev-vdW-DF2, r²SCAN+rVV10, optB88-vdW and RPBE. Near or below the simulated amounts of Cl* and O*, DFT's layers rebuild the face or react, so their saturation is unsure, and a real face may go on reacting."}]}, {"quantity": "the lowest temperature at which one dose of the precursor by itself leaves a C atom a nm² in broken ligands, in K", "methods_and_checks": ["Our own mean-field simulations of thermal ALD on one face of the film, every 25 °C from 50 to 650 °C, with rate constants from plane-wave DFT: rev-vdW-DF2's structures and vibrations, and each functional's single points. Doses are 10 Pa of the precursor for 2 s and 100 Pa of each co-reactant for 10 s. optB88-vdW is close kin to rev-vdW-DF2, and RPBE has no dispersion, which can give a molecule a false barrier to landing. The model has only the film's own surface and buries free carbon only where a quantity says so, so it can miss the decomposition that ends a real window. It assumes that by-products never return, so that an uphill cycle can run, that a dose of Si or B limits itself, and that just one layer of a compound film can react in a cycle, and mixes freely. It also assumes that H and a co-reactant's own species don't crowd the precursor's, though in DFT's layers they do. Many windows rest on that, so a note gives rev-vdW-DF2's value with shared crowding where it differs. Each cycle has its own list of steps, whose choice can change a carbon-bearing precursor's growth hundreds of times, and decide whether there is any. A full layer can jam, since a step's products need their whole size in it, which can give a false lack of growth. Growth can be very sensitive to those sizes: making one residue 7% smaller cut one cycle's a hundredfold, and giving fragments that differ only in H their own sizes, in place of one, moved some onsets by over 200 K, in several functionals alike. Growth counts as the film's where it's near its composition, the precursor doesn't go on depositing with its residues, and no one foreign solid stays favoured, with over one atom a nm² of its foreign elements on the face, through all the doses (in unlimited growth, the precursor's) of the last cycle, or of most of the last ones where they swing. One usually is after some dose, so a real film may be impure. Growth doesn't count as self-limited where a longer dose of the precursor, or of a co-reactant with Al or Zn, was found to raise the deposit steeply, to several layers. All four functionals put every checked deposition from a halide, a carbonyl or RuO4 too far uphill, by about half of its enthalpy's mean size, so a lack of growth, or etching, may be false even where they agree. This model missed our pass mark against published processes (70% of each outcome right, and temperatures within 50 K, better than guessing their median and 75% in order). So did an earlier version, whose cases guided its changes. It ran at its own doses, on flat faces, and is fitted to no case, but wasn't built blind to any. Growth counted, self-limited or not, at any temperature that the paper tried, unless one foreign solid stayed favoured. The figures are rev-vdW-DF2's. Its new cases are too few for a pass. Of 6 processes that grew the metal, it grew it in 3, but all of those are just old cases with one more dose. In 6 that grew an oxide or a nitride, it grew no metal, but nothing else either. For 7 precursors, its temperatures of decomposition were a mean 219 K from the published ones (42% of the absolute temperature; +162 K with its sign), or 120 K (23%; +40 K) if their carbon can become graphite, against 85 K for guessing their median. Many of the published ones are only upper bounds, and one is disputed. On the old cases, which are no test of the changes, it grew the metal in 19 of the 24 that did (RPBE in 4, and rev-vdW-DF2 in 2 if every adsorbate crowds every other), and wrongly in 3 of the 11 that didn't. It was off by 78 K (16%; +58 K) in 18 lowest reported temperatures of growth, against 47 K for guessing, and by 267 K (50%; +255 K) in 8 of decomposition, or 126 K (24%; +37 K) with graphite, against 86 K. Temperatures outside 50 to 650 °C count as those ends, and without graphite 9 of the 15 precursors didn't decompose below 650 °C. Most of the processes that grew the metal burn the ligands of Ru, Rh or Ir, and none confirms the model's growth from a chloride, or of a silicide or an aluminide. The model also missed our pass mark on published processes for Co, Cu, Ni, Pt, W and four nitrides, with no silicide or aluminide among them. They were listed beforehand, but the model was then changed after runs on closely related cycles, and a few weren't calculated. In rev-vdW-DF2 it grew the metal in 13 of 15 that did (7 if every adsorbate crowds every other, and 4 in RPBE), though two of those were only a Cu precursor's own decomposition. The count stayed at 13 until more of nitrogen's steps were added, which made it 14, but that came after these results had been seen, so the gain is no test. It grew the metal in just 2 of 12 more that had been set aside as poorer tests. It grew a conducting nitride in 2 of 10 that did, and only from 450 °C. Of 28 that gave an oxide, another nitride or nothing, it wrongly grew the conductor in 11 (4 with that crowding), and nothing in 14. With O₂ or O₃ as the only co-reactant, all 12 processes of Co, Cu, Ni and W really gave oxides, but it gave the metal in 7. It was off by a mean 122 K (23% of the absolute temperature; +89 K with its sign) in 11 lowest reported temperatures of growth, most of all on the nitrides, against 79 K for guessing their median. In 11 temperatures of decomposition, many only bounds and none on Cu or Ni, it was off by 264 K (51%; +264 K), or 135 K (26%; +84 K) with graphite, against 66 K. Those figures count as 650 °C the 2 that didn't grow below that, and the 7 that didn't decompose (1 with graphite)."], "members": [{"member": "Mo((CH3)3CN)2(N(CH3)2)2", "note": "None up to 923 K in RPBE. Perhaps lower in rev-vdW-DF2, r²SCAN+rVV10 and optB88-vdW. Any metal from the precursor by itself grows at this compound face's rates, though it would soon cover the face, so such growth may be false. The precursor's carbon has no sink in the model's main runs, so any that stays shuts the face, and limits the growth by assumption. A lack of deposition by the precursor alone, or a window's upper end, is therefore no sign that it's stable. In the other limit, if its carbon can also become graphite with no barrier, which may be too easy, the precursor alone first goes on depositing at 550 °C in rev-vdW-DF2. Only bare C atoms and chains become graphite, so any other fragments can jam the face, and delay that by over 100 K. Near or below the simulated amounts of N*, DFT's layers rebuild the face or react, so their saturation is unsure, and a real face may go on reacting.", "r²SCAN+rVV10": 323.0, "optB88-vdW": 323.0}, {"member": "Mo(C6H6)2", "note": "None up to 923 K in RPBE. The precursor's carbon has no sink in the model's main runs, so any that stays shuts the face, and limits the growth by assumption. A lack of deposition by the precursor alone, or a window's upper end, is therefore no sign that it's stable. In the other limit, if its carbon can also become graphite with no barrier, which may be too easy, the precursor alone first goes on depositing at 525 °C in rev-vdW-DF2. Only bare C atoms and chains become graphite, so any other fragments can jam the face, and delay that by over 100 K.", "optB88-vdW": 598.0}, {"member": "Mo(CO)6", "note": "None up to 923 K in rev-vdW-DF2, r²SCAN+rVV10, optB88-vdW and RPBE. The precursor's carbon has no sink in the model's main runs, so any that stays shuts the face, and limits the growth by assumption. A lack of deposition by the precursor alone, or a window's upper end, is therefore no sign that it's stable. In the other limit, if its carbon can also become graphite with no barrier, which may be too easy, the precursor alone still stops up to 650 °C in rev-vdW-DF2. Other residues, or fragments that don't reach bare C, can still shut the face, so that is no sign of stability either."}, {"member": "Mo(N(CH3)2)4", "note": "None up to 923 K in RPBE. Perhaps lower in rev-vdW-DF2, r²SCAN+rVV10 and optB88-vdW. With shared crowding, none. Any metal from the precursor by itself grows at this compound face's rates, though it would soon cover the face, so such growth may be false. The precursor's carbon has no sink in the model's main runs, so any that stays shuts the face, and limits the growth by assumption. A lack of deposition by the precursor alone, or a window's upper end, is therefore no sign that it's stable. In the other limit, if its carbon can also become graphite with no barrier, which may be too easy, the precursor alone first goes on depositing at 50 °C in rev-vdW-DF2. Only bare C atoms and chains become graphite, so any other fragments can jam the face, and delay that by over 100 K. Near or below the simulated amounts of N*, DFT's layers rebuild the face or react, so their saturation is unsure, and a real face may go on reacting.", "r²SCAN+rVV10": 323.0, "optB88-vdW": 323.0}, {"member": "MoH2Cp2", "note": "None up to 923 K in RPBE. Perhaps lower in rev-vdW-DF2, r²SCAN+rVV10 and optB88-vdW. Any metal from the precursor by itself grows at this compound face's rates, though it would soon cover the face, so such growth may be false. The precursor's carbon has no sink in the model's main runs, so any that stays shuts the face, and limits the growth by assumption. A lack of deposition by the precursor alone, or a window's upper end, is therefore no sign that it's stable. In the other limit, if its carbon can also become graphite with no barrier, which may be too easy, the precursor alone first goes on depositing at 450 °C in rev-vdW-DF2. Only bare C atoms and chains become graphite, so any other fragments can jam the face, and delay that by over 100 K.", "r²SCAN+rVV10": 323.0, "optB88-vdW": 323.0}]}, {"quantity": "the lowest temperature at which the precursor by itself goes on depositing if its carbon can also become graphite with no barrier, in K", "methods_and_checks": ["Our own mean-field simulations of thermal ALD on one face of the film, every 25 °C from 50 to 650 °C, with rate constants from plane-wave DFT: rev-vdW-DF2's structures and vibrations, and each functional's single points. Doses are 10 Pa of the precursor for 2 s and 100 Pa of each co-reactant for 10 s. optB88-vdW is close kin to rev-vdW-DF2, and RPBE has no dispersion, which can give a molecule a false barrier to landing. The model has only the film's own surface and buries free carbon only where a quantity says so, so it can miss the decomposition that ends a real window. It assumes that by-products never return, so that an uphill cycle can run, that a dose of Si or B limits itself, and that just one layer of a compound film can react in a cycle, and mixes freely. It also assumes that H and a co-reactant's own species don't crowd the precursor's, though in DFT's layers they do. Many windows rest on that, so a note gives rev-vdW-DF2's value with shared crowding where it differs. Each cycle has its own list of steps, whose choice can change a carbon-bearing precursor's growth hundreds of times, and decide whether there is any. A full layer can jam, since a step's products need their whole size in it, which can give a false lack of growth. Growth can be very sensitive to those sizes: making one residue 7% smaller cut one cycle's a hundredfold, and giving fragments that differ only in H their own sizes, in place of one, moved some onsets by over 200 K, in several functionals alike. Growth counts as the film's where it's near its composition, the precursor doesn't go on depositing with its residues, and no one foreign solid stays favoured, with over one atom a nm² of its foreign elements on the face, through all the doses (in unlimited growth, the precursor's) of the last cycle, or of most of the last ones where they swing. One usually is after some dose, so a real film may be impure. Growth doesn't count as self-limited where a longer dose of the precursor, or of a co-reactant with Al or Zn, was found to raise the deposit steeply, to several layers. All four functionals put every checked deposition from a halide, a carbonyl or RuO4 too far uphill, by about half of its enthalpy's mean size, so a lack of growth, or etching, may be false even where they agree. This model missed our pass mark against published processes (70% of each outcome right, and temperatures within 50 K, better than guessing their median and 75% in order). So did an earlier version, whose cases guided its changes. It ran at its own doses, on flat faces, and is fitted to no case, but wasn't built blind to any. Growth counted, self-limited or not, at any temperature that the paper tried, unless one foreign solid stayed favoured. The figures are rev-vdW-DF2's. Its new cases are too few for a pass. Of 6 processes that grew the metal, it grew it in 3, but all of those are just old cases with one more dose. In 6 that grew an oxide or a nitride, it grew no metal, but nothing else either. For 7 precursors, its temperatures of decomposition were a mean 219 K from the published ones (42% of the absolute temperature; +162 K with its sign), or 120 K (23%; +40 K) if their carbon can become graphite, against 85 K for guessing their median. Many of the published ones are only upper bounds, and one is disputed. On the old cases, which are no test of the changes, it grew the metal in 19 of the 24 that did (RPBE in 4, and rev-vdW-DF2 in 2 if every adsorbate crowds every other), and wrongly in 3 of the 11 that didn't. It was off by 78 K (16%; +58 K) in 18 lowest reported temperatures of growth, against 47 K for guessing, and by 267 K (50%; +255 K) in 8 of decomposition, or 126 K (24%; +37 K) with graphite, against 86 K. Temperatures outside 50 to 650 °C count as those ends, and without graphite 9 of the 15 precursors didn't decompose below 650 °C. Most of the processes that grew the metal burn the ligands of Ru, Rh or Ir, and none confirms the model's growth from a chloride, or of a silicide or an aluminide. The model also missed our pass mark on published processes for Co, Cu, Ni, Pt, W and four nitrides, with no silicide or aluminide among them. They were listed beforehand, but the model was then changed after runs on closely related cycles, and a few weren't calculated. In rev-vdW-DF2 it grew the metal in 13 of 15 that did (7 if every adsorbate crowds every other, and 4 in RPBE), though two of those were only a Cu precursor's own decomposition. The count stayed at 13 until more of nitrogen's steps were added, which made it 14, but that came after these results had been seen, so the gain is no test. It grew the metal in just 2 of 12 more that had been set aside as poorer tests. It grew a conducting nitride in 2 of 10 that did, and only from 450 °C. Of 28 that gave an oxide, another nitride or nothing, it wrongly grew the conductor in 11 (4 with that crowding), and nothing in 14. With O₂ or O₃ as the only co-reactant, all 12 processes of Co, Cu, Ni and W really gave oxides, but it gave the metal in 7. It was off by a mean 122 K (23% of the absolute temperature; +89 K with its sign) in 11 lowest reported temperatures of growth, most of all on the nitrides, against 79 K for guessing their median. In 11 temperatures of decomposition, many only bounds and none on Cu or Ni, it was off by 264 K (51%; +264 K), or 135 K (26%; +84 K) with graphite, against 66 K. Those figures count as 650 °C the 2 that didn't grow below that, and the 7 that didn't decompose (1 with graphite)."], "members": [{"member": "Mo((CH3)3CN)2(N(CH3)2)2", "note": "No temperature can be given in RPBE. Any metal from the precursor by itself grows at this compound face's rates, though it would soon cover the face, so such growth may be false. The precursor's carbon has no sink in the model's main runs, so any that stays shuts the face, and limits the growth by assumption. A lack of deposition by the precursor alone, or a window's upper end, is therefore no sign that it's stable. In the other limit, if its carbon can also become graphite with no barrier, which may be too easy, the precursor alone first goes on depositing at 550 °C in rev-vdW-DF2. Only bare C atoms and chains become graphite, so any other fragments can jam the face, and delay that by over 100 K. Near or below the simulated amounts of N*, DFT's layers rebuild the face or react, so their saturation is unsure, and a real face may go on reacting.", "r²SCAN+rVV10": 923.0}, {"member": "Mo(C6H6)2", "note": "No temperature can be given in RPBE. The precursor's carbon has no sink in the model's main runs, so any that stays shuts the face, and limits the growth by assumption. A lack of deposition by the precursor alone, or a window's upper end, is therefore no sign that it's stable. In the other limit, if its carbon can also become graphite with no barrier, which may be too easy, the precursor alone first goes on depositing at 525 °C in rev-vdW-DF2. Only bare C atoms and chains become graphite, so any other fragments can jam the face, and delay that by over 100 K."}, {"member": "Mo(CO)6", "note": "No temperature can be given in rev-vdW-DF2, r²SCAN+rVV10, optB88-vdW and RPBE. The precursor's carbon has no sink in the model's main runs, so any that stays shuts the face, and limits the growth by assumption. A lack of deposition by the precursor alone, or a window's upper end, is therefore no sign that it's stable. In the other limit, if its carbon can also become graphite with no barrier, which may be too easy, the precursor alone still stops up to 650 °C in rev-vdW-DF2. Other residues, or fragments that don't reach bare C, can still shut the face, so that is no sign of stability either."}, {"member": "Mo(N(CH3)2)4", "note": "No temperature can be given in RPBE. Perhaps lower in rev-vdW-DF2 and optB88-vdW. Any metal from the precursor by itself grows at this compound face's rates, though it would soon cover the face, so such growth may be false. The precursor's carbon has no sink in the model's main runs, so any that stays shuts the face, and limits the growth by assumption. A lack of deposition by the precursor alone, or a window's upper end, is therefore no sign that it's stable. In the other limit, if its carbon can also become graphite with no barrier, which may be too easy, the precursor alone first goes on depositing at 50 °C in rev-vdW-DF2. Only bare C atoms and chains become graphite, so any other fragments can jam the face, and delay that by over 100 K. Near or below the simulated amounts of N*, DFT's layers rebuild the face or react, so their saturation is unsure, and a real face may go on reacting.", "rev-vdW-DF2": 323.0, "r²SCAN+rVV10": 348.0, "optB88-vdW": 323.0}, {"member": "MoH2Cp2", "note": "No temperature can be given in RPBE. Any metal from the precursor by itself grows at this compound face's rates, though it would soon cover the face, so such growth may be false. The precursor's carbon has no sink in the model's main runs, so any that stays shuts the face, and limits the growth by assumption. A lack of deposition by the precursor alone, or a window's upper end, is therefore no sign that it's stable. In the other limit, if its carbon can also become graphite with no barrier, which may be too easy, the precursor alone first goes on depositing at 450 °C in rev-vdW-DF2. Only bare C atoms and chains become graphite, so any other fragments can jam the face, and delay that by over 100 K.", "optB88-vdW": 698.0}]}, {"quantity": "the width of the film's window of self-limited growth up to 400 °C, in K (25 for each temperature in it)", "methods_and_checks": ["Our own mean-field simulations of thermal ALD on one face of the film, every 25 °C from 50 to 650 °C, with rate constants from plane-wave DFT: rev-vdW-DF2's structures and vibrations, and each functional's single points. Doses are 10 Pa of the precursor for 2 s and 100 Pa of each co-reactant for 10 s. optB88-vdW is close kin to rev-vdW-DF2, and RPBE has no dispersion, which can give a molecule a false barrier to landing. The model has only the film's own surface and buries free carbon only where a quantity says so, so it can miss the decomposition that ends a real window. It assumes that by-products never return, so that an uphill cycle can run, that a dose of Si or B limits itself, and that just one layer of a compound film can react in a cycle, and mixes freely. It also assumes that H and a co-reactant's own species don't crowd the precursor's, though in DFT's layers they do. Many windows rest on that, so a note gives rev-vdW-DF2's value with shared crowding where it differs. Each cycle has its own list of steps, whose choice can change a carbon-bearing precursor's growth hundreds of times, and decide whether there is any. A full layer can jam, since a step's products need their whole size in it, which can give a false lack of growth. Growth can be very sensitive to those sizes: making one residue 7% smaller cut one cycle's a hundredfold, and giving fragments that differ only in H their own sizes, in place of one, moved some onsets by over 200 K, in several functionals alike. Growth counts as the film's where it's near its composition, the precursor doesn't go on depositing with its residues, and no one foreign solid stays favoured, with over one atom a nm² of its foreign elements on the face, through all the doses (in unlimited growth, the precursor's) of the last cycle, or of most of the last ones where they swing. One usually is after some dose, so a real film may be impure. Growth doesn't count as self-limited where a longer dose of the precursor, or of a co-reactant with Al or Zn, was found to raise the deposit steeply, to several layers. All four functionals put every checked deposition from a halide, a carbonyl or RuO4 too far uphill, by about half of its enthalpy's mean size, so a lack of growth, or etching, may be false even where they agree. This model missed our pass mark against published processes (70% of each outcome right, and temperatures within 50 K, better than guessing their median and 75% in order). So did an earlier version, whose cases guided its changes. It ran at its own doses, on flat faces, and is fitted to no case, but wasn't built blind to any. Growth counted, self-limited or not, at any temperature that the paper tried, unless one foreign solid stayed favoured. The figures are rev-vdW-DF2's. Its new cases are too few for a pass. Of 6 processes that grew the metal, it grew it in 3, but all of those are just old cases with one more dose. In 6 that grew an oxide or a nitride, it grew no metal, but nothing else either. For 7 precursors, its temperatures of decomposition were a mean 219 K from the published ones (42% of the absolute temperature; +162 K with its sign), or 120 K (23%; +40 K) if their carbon can become graphite, against 85 K for guessing their median. Many of the published ones are only upper bounds, and one is disputed. On the old cases, which are no test of the changes, it grew the metal in 19 of the 24 that did (RPBE in 4, and rev-vdW-DF2 in 2 if every adsorbate crowds every other), and wrongly in 3 of the 11 that didn't. It was off by 78 K (16%; +58 K) in 18 lowest reported temperatures of growth, against 47 K for guessing, and by 267 K (50%; +255 K) in 8 of decomposition, or 126 K (24%; +37 K) with graphite, against 86 K. Temperatures outside 50 to 650 °C count as those ends, and without graphite 9 of the 15 precursors didn't decompose below 650 °C. Most of the processes that grew the metal burn the ligands of Ru, Rh or Ir, and none confirms the model's growth from a chloride, or of a silicide or an aluminide. The model also missed our pass mark on published processes for Co, Cu, Ni, Pt, W and four nitrides, with no silicide or aluminide among them. They were listed beforehand, but the model was then changed after runs on closely related cycles, and a few weren't calculated. In rev-vdW-DF2 it grew the metal in 13 of 15 that did (7 if every adsorbate crowds every other, and 4 in RPBE), though two of those were only a Cu precursor's own decomposition. The count stayed at 13 until more of nitrogen's steps were added, which made it 14, but that came after these results had been seen, so the gain is no test. It grew the metal in just 2 of 12 more that had been set aside as poorer tests. It grew a conducting nitride in 2 of 10 that did, and only from 450 °C. Of 28 that gave an oxide, another nitride or nothing, it wrongly grew the conductor in 11 (4 with that crowding), and nothing in 14. With O₂ or O₃ as the only co-reactant, all 12 processes of Co, Cu, Ni and W really gave oxides, but it gave the metal in 7. It was off by a mean 122 K (23% of the absolute temperature; +89 K with its sign) in 11 lowest reported temperatures of growth, most of all on the nitrides, against 79 K for guessing their median. In 11 temperatures of decomposition, many only bounds and none on Cu or Ni, it was off by 264 K (51%; +264 K), or 135 K (26%; +84 K) with graphite, against 66 K. Those figures count as 650 °C the 2 that didn't grow below that, and the 7 that didn't decompose (1 with graphite)."], "members": [{"member": "Mo((CH3)3CN)2(N(CH3)2)2", "note": "Any metal from the precursor by itself grows at this compound face's rates, though it would soon cover the face, so such growth may be false. The precursor's carbon has no sink in the model's main runs, so any that stays shuts the face, and limits the growth by assumption. A lack of deposition by the precursor alone, or a window's upper end, is therefore no sign that it's stable. In the other limit, if its carbon can also become graphite with no barrier, which may be too easy, the precursor alone first goes on depositing at 550 °C in rev-vdW-DF2. Only bare C atoms and chains become graphite, so any other fragments can jam the face, and delay that by over 100 K. Near or below the simulated amounts of N*, DFT's layers rebuild the face or react, so their saturation is unsure, and a real face may go on reacting.", "rev-vdW-DF2": 0.0, "r²SCAN+rVV10": 0.0, "optB88-vdW": 0.0, "RPBE": 0.0}, {"member": "Mo(C6H6)2", "note": "The precursor's carbon has no sink in the model's main runs, so any that stays shuts the face, and limits the growth by assumption. A lack of deposition by the precursor alone, or a window's upper end, is therefore no sign that it's stable. In the other limit, if its carbon can also become graphite with no barrier, which may be too easy, the precursor alone first goes on depositing at 525 °C in rev-vdW-DF2. Only bare C atoms and chains become graphite, so any other fragments can jam the face, and delay that by over 100 K. ", "rev-vdW-DF2": 0.0, "r²SCAN+rVV10": 0.0, "optB88-vdW": 0.0, "RPBE": 0.0}, {"member": "Mo(CO)6", "note": "The precursor's carbon has no sink in the model's main runs, so any that stays shuts the face, and limits the growth by assumption. A lack of deposition by the precursor alone, or a window's upper end, is therefore no sign that it's stable. In the other limit, if its carbon can also become graphite with no barrier, which may be too easy, the precursor alone still stops up to 650 °C in rev-vdW-DF2. Other residues, or fragments that don't reach bare C, can still shut the face, so that is no sign of stability either.", "rev-vdW-DF2": 0.0, "r²SCAN+rVV10": 0.0, "optB88-vdW": 0.0, "RPBE": 0.0}, {"member": "Mo(N(CH3)2)4", "note": "Any metal from the precursor by itself grows at this compound face's rates, though it would soon cover the face, so such growth may be false. The precursor's carbon has no sink in the model's main runs, so any that stays shuts the face, and limits the growth by assumption. A lack of deposition by the precursor alone, or a window's upper end, is therefore no sign that it's stable. In the other limit, if its carbon can also become graphite with no barrier, which may be too easy, the precursor alone first goes on depositing at 50 °C in rev-vdW-DF2. Only bare C atoms and chains become graphite, so any other fragments can jam the face, and delay that by over 100 K. In rev-vdW-DF2 at 50 °C a dose converts or removes nearly all of the main solid in the one layer within reach, so with a deeper reach it might go on. Near or below the simulated amounts of N*, DFT's layers rebuild the face or react, so their saturation is unsure, and a real face may go on reacting.", "rev-vdW-DF2": 0.0, "r²SCAN+rVV10": 0.0, "optB88-vdW": 0.0, "RPBE": 0.0}, {"member": "Mo(PF3)6", "rev-vdW-DF2": 0.0, "r²SCAN+rVV10": 0.0, "optB88-vdW": 0.0, "RPBE": 0.0}, {"member": "MoBr4", "note": "At 300 °C rev-vdW-DF2 favours solid MoBr2 after MoBr4, by 0.12 eV an atom. The model keeps such atoms on top, for another dose to remove, so a real film may be less pure, or that solid. Any metal from the precursor by itself grows at this compound face's rates, though it would soon cover the face, so such growth may be false. MoBr3 leaves as fast as its vapour pressure in the model allows at 400 °C in r²SCAN+rVV10. That rate is an upper bound, and the pressure can be several powers of ten off, so any etching, onset or end of growth there is unsure. At 75 °C in optB88-vdW, where no growth is given, Mo starts to deposit within 200 more cycles, though perhaps not as the pure film. A functional was run so long at one temperature at most, so growth may start late at others too. Such swings need the model's uniform layer, and may not be real. In rev-vdW-DF2 at 100 to 400 °C a dose converts or removes nearly all of the main solid in the one layer within reach, so with a deeper reach it might go on. Near or below the simulated amounts of Br*, DFT's layers rebuild the face or react, so their saturation is unsure, and a real face may go on reacting.", "optB88-vdW": 200.0, "RPBE": 50.0}, {"member": "MoCl4", "note": "At 300 °C rev-vdW-DF2 favours solid MoCl2 after MoCl4, by 0.08 eV an atom. The model keeps such atoms on top, for another dose to remove, so a real film may be less pure, or that solid. Near or below the simulated amounts of Cl*, DFT's layers rebuild the face or react, so their saturation is unsure, and a real face may go on reacting.", "RPBE": 50.0}, {"member": "MoCl5", "note": "MoCl4 leaves as fast as its vapour pressure in the model allows at 50 °C in optB88-vdW. That rate is an upper bound, and the pressure can be several powers of ten off, so any etching, onset or end of growth there is unsure. In rev-vdW-DF2 at 100 to 400 °C a dose converts or removes nearly all of the main solid in the one layer within reach, so with a deeper reach it might go on. Near or below the simulated amounts of Cl*, DFT's layers rebuild the face or react, so their saturation is unsure, and a real face may go on reacting.", "rev-vdW-DF2": 0.0, "r²SCAN+rVV10": 0.0, "optB88-vdW": 0.0, "RPBE": 0.0}, {"member": "MoF5", "note": "With shared crowding, 75 K. That rate is an upper bound, and the pressure can be several powers of ten off, so any etching, onset or end of growth there is unsure. In rev-vdW-DF2 at 100 to 400 °C a dose converts or removes nearly all of the main solid in the one layer within reach, so with a deeper reach it might go on. Near or below the simulated amounts of F*, DFT's layers rebuild the face or react, so their saturation is unsure, and a real face may go on reacting.", "rev-vdW-DF2": 275.0, "optB88-vdW": 250.0, "RPBE": 25.0}, {"member": "MoF6", "note": "That rate is an upper bound, and the pressure can be several powers of ten off, so any etching, onset or end of growth there is unsure. In rev-vdW-DF2 at 100 to 400 °C a dose converts or removes nearly all of the main solid in the one layer within reach, so with a deeper reach it might go on. Near or below the simulated amounts of F*, DFT's layers rebuild the face or react, so their saturation is unsure, and a real face may go on reacting.", "rev-vdW-DF2": 275.0, "r²SCAN+rVV10": 250.0, "optB88-vdW": 250.0, "RPBE": 50.0}, {"member": "MoH2Cp2", "note": "Any metal from the precursor by itself grows at this compound face's rates, though it would soon cover the face, so such growth may be false. The precursor's carbon has no sink in the model's main runs, so any that stays shuts the face, and limits the growth by assumption. A lack of deposition by the precursor alone, or a window's upper end, is therefore no sign that it's stable. In the other limit, if its carbon can also become graphite with no barrier, which may be too easy, the precursor alone first goes on depositing at 450 °C in rev-vdW-DF2. Only bare C atoms and chains become graphite, so any other fragments can jam the face, and delay that by over 100 K.", "rev-vdW-DF2": 0.0, "r²SCAN+rVV10": 0.0, "optB88-vdW": 0.0, "RPBE": 0.0}, {"member": "MoI4", "note": "With shared crowding, 0 K. At 175 °C rev-vdW-DF2 favours solid MoI2 after MoI4, by 0.13 eV an atom. The model keeps such atoms on top, for another dose to remove, so a real film may be less pure, or that solid. Any metal from the precursor by itself grows at this compound face's rates, though it would soon cover the face, so such growth may be false. MoI3 leaves as fast as its vapour pressure in the model allows at 425 °C in r²SCAN+rVV10. That rate is an upper bound, and the pressure can be several powers of ten off, so any etching, onset or end of growth there is unsure. In rev-vdW-DF2 MoI4's dose is over 10,000 times its vapour pressure at 50 to 75 °C, so it would probably just condense there. The model doesn't let it, so any growth there may be false. Whether the film grows up to 400 °C in rev-vdW-DF2 is reversed if a metal atom can join or leave the film with one halogen, as at a kink. Near or below the simulated amounts of I*, DFT's layers rebuild the face or react, so their saturation is unsure, and a real face may go on reacting.", "rev-vdW-DF2": 25.0, "r²SCAN+rVV10": 0.0, "optB88-vdW": 25.0, "RPBE": 0.0}, {"member": "MoO2Br2", "note": "MoOBr3 or SiO leaves as fast as its vapour pressure in the model allows at 550 to 650 °C in rev-vdW-DF2; 75 and 550 to 650 °C in optB88-vdW; 425 to 525 °C in RPBE. That rate is an upper bound, and the pressure can be several powers of ten off, so any etching, onset or end of growth there is unsure. Near or below the simulated amounts of O*, DFT's layers rebuild the face or react, so their saturation is unsure, and a real face may go on reacting.", "rev-vdW-DF2": 0.0, "r²SCAN+rVV10": 0.0, "optB88-vdW": 0.0, "RPBE": 0.0}, {"member": "MoO2Cl2", "note": "SiO leaves as fast as its vapour pressure in the model allows at 550 to 650 °C in rev-vdW-DF2; 550 to 650 °C in optB88-vdW; 425 to 525 °C in RPBE. That rate is an upper bound, and the pressure can be several powers of ten off, so any etching, onset or end of growth there is unsure. Near or below the simulated amounts of O*, DFT's layers rebuild the face or react, so their saturation is unsure, and a real face may go on reacting.", "rev-vdW-DF2": 0.0, "r²SCAN+rVV10": 0.0, "optB88-vdW": 0.0, "RPBE": 0.0}, {"member": "MoOCl4", "note": "With shared crowding, 0 K. At 400 °C rev-vdW-DF2 favours solid SiO2 after SiH4, by 0.78 eV an atom; and SiO2 after H2, by 0.78 eV an atom. The model keeps such atoms on top, for another dose to remove, so a real film may be less pure, or that solid. SiO leaves as fast as its vapour pressure in the model allows at 550 to 650 °C in rev-vdW-DF2; 550 to 650 °C in optB88-vdW; 425 to 450 °C in RPBE. That rate is an upper bound, and the pressure can be several powers of ten off, so any etching, onset or end of growth there is unsure. Whether the film grows up to 400 °C in rev-vdW-DF2 is reversed if a metal atom can join or leave the film with one halogen, as at a kink. In rev-vdW-DF2 at 100 to 400 °C a dose converts or removes nearly all of the main solid in the one layer within reach, so with a deeper reach it might go on. Near or below the simulated amounts of Cl* and O*, DFT's layers rebuild the face or react, so their saturation is unsure, and a real face may go on reacting.", "rev-vdW-DF2": 25.0, "r²SCAN+rVV10": 0.0, "optB88-vdW": 50.0, "RPBE": 0.0}]}]}